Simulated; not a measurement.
{"material": "Fm-3m Ag(110) on Pnma MoO₃(100)", "family": "metals on semiconductors and insulators", "design": {"substrate": "MoO3", "film": "Ag", "fit": 1}, "method": "One abrupt interface between two stoichiometric slabs in vacuum, at 0 K, with the film strained to the substrate. Indices are on the axes of each space group's standard setting. Each crystal was relaxed beforehand in r²SCAN+rVV10 in VASP. The learned potential PET-MAD ranked its faces and endings, and with D3 chose the arrangement, and but for magnetic metals and some other magnets set the film's thinning and inner displacements and each slab's far face, which DFT holds as they are. r²SCAN+rVV10 in our DFT code (PAW, 480 eV, dipole correction) relaxed up to 6 Å on each side of the interface, and the same atoms of each slab alone, for up to three pairs of endings. The values are those of the pair with the highest work of separation less the cost of its two cuts, which is the potential's less what the bare slabs gain in DFT. Band edges are those of the unstrained bulk crystals in HSE06, plus any spin–orbit shift from r²SCAN in VASP, lined up by the atoms' potentials in each slab's middle, and followed to the interface along any field there.", "check_against_measurements": {"summary": "The barriers were compared with published measurements on 249 pairs, whatever face was measured and with a pair's two barriers related by its measured gap, and were 0.45 eV off for electrons and 0.53 for holes (root mean square), with the largest misses on wide gaps. Their differences between two substrates under one metal beat predicting none, though for electrons only narrowly without the gaps of over 5 eV, but those between two metals on one substrate didn't: they were 0.44 eV off against 0.38, though 70% of those measured at 0.2 eV or more had the right sign. The works were compared with those of 62 pairs, mostly from liquid drops on ceramics or glass and then raised by 28% (the median by which the solid metals' calculated surface energies exceed their liquids' measured surface tensions), and were 0.76 J/m² too high on average, most of all on nitrides, SiC and diamond, and their differences were worse than predicting none (1.04 against 0.54 J/m²). The dipole is unchecked. Where two metals' barriers were calculated to differ by 0.65 eV or more, the measured difference was typically a third of that, so a ranking of metals is the calculation's, and may not hold in real contacts. The 25 electron barriers that were calculated at 0.6 eV or less, with 1.5 eV or more for holes, were 0.5 eV too low on average. About a fifth of the library was added after this comparison: most of its magnets, ordered alloys and semimetals, every crystal of over 24 atoms, and those with Pr, Nd or a noble gas. Eleven electron barriers with those metals, seven of them Cr's, were then 0.77 eV off, or 0.43 without Cr on BN, which was 2.2 eV too low. Three more were stopped unfinished.", "properties": {"electron barrier": {"bar": "missed, with an error in a change of substrate of 0.63 eV, against a bar of 0.40 and 1.31 for predicting no change", "least_change_taken_as_resolved": "0.65 eV"}, "hole barrier": {"bar": "missed, with an error in a change of substrate of 0.80 eV, against a bar of 0.40 and 1.71 for predicting no change", "least_change_taken_as_resolved": "0.8 eV"}}, "failed": {"a barrier's change between two metals on one substrate": "an error of 0.44 eV, against a bar of 0.40 and 0.38 for predicting no change", "work of separation": "an error in a change of 1.04 J/m², against a bar of 0.45 and 0.54 for predicting no change"}}, "known_limit": "Against measurements of liquid metals on crystals with a gap, this method's works of separation did worse than predicting no change. They are those of ideal, clean faces, and can be many times the measured ones, above all on diamond, SiC and nitrides.", "warnings": ["Nothing tests how far the two crystals would react in time, or whether this interface could be grown. Other faces, endings or oxygen contents can give very different values."], "caution": "Some of these results are doubtful; see the notes after them.", "substrate": {"formula": "MoO3", "space_group": "Pnma", "lattice_lengths_A": [13.616, 3.687, 3.901], "face": "(100)", "cells_in_the_ending": 1, "outer_planes_before_relaxing": "O, MoO at 1.8 Å, O at 2.2 Å", "on_the_relaxed_bare_face": "each element's outermost atom lies at a depth of 0.0 Å for O and 1.7 Å for Mo", "hse06_gap_eV": 3.2, "r2scan_rvv10_gap_without_spin_orbit_coupling_eV": 2.25, "spin_orbit_coupling_included": true, "bare_ionisation_energy_eV": 9.58, "bare_electron_affinity_eV": 6.37}, "film": {"formula": "Ag", "space_group": "Fm-3m", "lattice_lengths_A": [4.083, 4.083, 4.083], "face": "(110)", "cells_in_the_ending": 1, "outer_planes_before_relaxing": "Ag, Ag at 1.4 Å, Ag at 2.9 Å", "note": "The lattice lengths are the unstrained crystal's, and the bare levels the strained film's.", "bare_work_function_eV": 4.22}, "fit": "6 cells of Ag(110) on 5 of MoO₃(100), with [001] along [02-1], in 71.9 Å² and 168 atoms; the film is strained by +3.5% and −1.7% in the plane and −0.5% along its normal", "values": {"electron_barrier_eV": 0.27, "hole_barrier_eV": 2.93, "work_of_separation_J_per_m2": 0.8, "shortest_distance_across_A": 2.17, "interface_dipole_eV": -2.42}, "standard_errors": {"electron_barrier_eV": 0.2, "hole_barrier_eV": 0.2, "interface_dipole_eV": 0.2}, "definitions": {"electron_barrier_eV": "The substrate's conduction edge less the Fermi level.", "hole_barrier_eV": "The Fermi level less the substrate's valence edge.", "work_of_separation_J_per_m2": "The energy to part the interface into two relaxed slabs, with the film still strained.", "shortest_distance_across_A": "The shortest distance between an atom of the substrate and one of the film.", "interface_dipole_eV": "How far joining raises the film's levels against the substrate's, from where a common vacuum level puts them.", "standard_errors": "Rough allowances for tied endings, a field in a slab, charge in r²SCAN's bands or a semimetal's gap on the k-mesh. They aren't statistical, and leave out the method's own error."}, "search": ["the learned potential PET-MAD, with D3's dispersion, relaxed 32 placings, and has a work of separation of 0.92 J/m² for this one", "MoO₃ ends, before relaxing and in one cell of its face, in O, MoO at 1.8 Å, O at 2.2 Å"], "other_endings": [], "bonding": "shortest distance across 2.17 Å (Ag–O, the film's atom first); contacts within 1.17 times their covalent radii and 0.7 Å of both atoms' shortest: Ag–O 5.6 per nm² at 2.17–2.45 Å", "structure": {"cell_A": [[-7.374, 3.901, 0.0], [-3.687, -7.803, 0.0], [0.0, 0.0, 44.8]], "symbols": "O Mo O O O O Mo O O Mo O O O O Mo O O Mo O O O O Mo O O Mo O O O O Mo O O Mo O O O O Mo O O Mo O O O O Mo O O Mo O O O O Mo O O Mo O O O O Mo O O Mo O O O O Mo O O Mo O O O O Mo O O Mo O O O O Mo O O Mo O O O O Mo O O Mo O O O O Mo O O Mo O O O O Mo O O Mo O O O O Mo O Ag Ag Ag Ag Ag Ag Ag Ag Ag Ag Ag Ag Ag Ag Ag Ag Ag Ag Ag Ag Ag Ag Ag Ag Ag Ag Ag Ag Ag Ag Ag Ag Ag Ag Ag Ag Ag Ag Ag Ag Ag Ag Ag Ag Ag Ag Ag Ag", "substrate_atoms": 120, "positions_from_the_learned_potential_A": [[-6.45, -3.79, 6.62], [-6.45, -3.62, 8.28], [-6.46, -1.89, 8.5], [-4.61, -3.92, 8.82], [-6.46, 0.0, 10.66], [-4.61, -2.02, 10.96], [-4.61, -0.29, 11.19], [-4.61, -0.13, 12.85], [-6.45, -2.08, 13.45], [-6.45, -2.25, 15.11], [-6.45, -0.08, 15.33], [-4.61, -1.95, 15.64], [-6.45, -1.95, 17.46], [-4.61, -3.82, 17.77], [-4.61, -1.65, 17.99], [-4.61, -1.82, 19.66], [-6.45, -3.77, 20.25], [-6.45, -3.61, 21.91], [-6.46, -1.88, 22.15], [-4.58, -3.89, 22.53], [-6.43, 0.02, 24.28], [-4.62, -2.02, 24.62], [-4.61, -0.29, 24.79], [-4.64, -0.11, 26.51], [-6.45, 0.11, 6.62], [-6.45, 0.28, 8.28], [-6.46, 2.02, 8.5], [-4.61, -0.02, 8.82], [-10.14, -3.9, 10.66], [-4.61, 1.88, 10.96], [-8.3, -4.19, 11.19], [-8.3, -4.04, 12.85], [-6.45, 1.82, 13.45], [-6.45, 1.65, 15.11], [-10.14, -3.98, 15.33], [-4.61, 1.95, 15.64], [-6.45, 1.95, 17.46], [-4.61, 0.08, 17.77], [-4.61, 2.25, 17.99], [-4.61, 2.08, 19.66], [-6.45, 0.13, 20.25], [-6.45, 0.29, 21.91], [-6.46, 2.03, 22.16], [-4.61, 0.02, 22.5], [-10.15, -3.91, 24.34], [-4.61, 1.9, 24.68], [-8.29, -4.16, 24.73], [-8.21, -3.83, 26.44], [-2.77, -3.79, 6.62], [-2.77, -3.62, 8.28], [-2.77, -1.89, 8.5], [-8.3, -0.02, 8.82], [-2.77, 0.0, 10.66], [-8.3, 1.88, 10.96], [-0.92, -0.29, 11.19], [-0.92, -0.13, 12.85], [-2.77, -2.08, 13.45], [-2.77, -2.25, 15.11], [-2.77, -0.08, 15.33], [-8.3, 1.95, 15.64], [-2.77, -1.95, 17.46], [-8.3, 0.08, 17.77], [-0.92, -1.65, 17.99], [-0.92, -1.82, 19.66], [-2.77, -3.77, 20.25], [-2.75, -3.6, 21.9], [-2.76, -1.87, 22.15], [-8.31, 0.02, 22.53], [-2.78, -0.01, 24.3], [-8.3, 1.88, 24.69], [-0.94, -0.28, 24.77], [-1.04, -0.03, 26.49], [-2.77, 0.11, 6.62], [-2.77, 0.28, 8.28], [-6.46, -5.79, 8.5], [-0.93, -0.02, 8.82], [-6.46, -3.9, 10.66], [-4.61, -5.92, 10.96], [-4.61, -4.19, 11.19], [-4.61, -4.04, 12.85], [-6.45, -5.99, 13.45], [-6.45, -6.15, 15.11], [-6.45, -3.98, 15.33], [-4.61, -5.85, 15.64], [-6.45, -5.85, 17.46], [-0.92, 0.08, 17.77], [-4.61, -5.55, 17.99], [-4.61, -5.72, 19.66], [-2.77, 0.13, 20.25], [-2.77, 0.29, 21.91], [-6.44, -5.77, 22.15], [-0.93, -0.01, 22.54], [-6.46, -3.91, 24.23], [-4.62, -5.92, 24.62], [-4.63, -4.19, 24.76], [-4.79, -3.98, 26.46], [-10.14, -3.79, 6.62], [-10.14, -3.62, 8.28], [-2.77, -5.79, 8.5], [-8.3, -3.92, 8.82], [-2.77, -3.9, 10.66], [-8.3, -2.02, 10.96], [-8.3, -0.29, 11.19], [-8.3, -0.13, 12.85], [-10.14, -2.08, 13.45], [-10.14, -2.25, 15.11], [-2.77, -3.98, 15.33], [-8.3, -1.95, 15.64], [-2.77, -5.85, 17.46], [-8.3, -3.82, 17.77], [-8.3, -1.65, 17.99], [-8.3, -1.82, 19.66], [-10.14, -3.77, 20.25], [-10.15, -3.62, 21.91], [-2.77, -5.79, 22.17], [-8.31, -3.9, 22.52], [-2.76, -3.92, 24.48], [-8.28, -2.0, 24.57], [-8.27, -0.28, 24.81], [-8.07, -0.17, 26.53], [-6.34, -4.29, 38.18], [-3.88, -3.97, 36.88], [-6.34, -4.29, 35.38], [-3.88, -3.97, 33.97], [-6.34, -4.29, 32.56], [-3.86, -3.96, 31.15], [-6.33, -4.28, 29.69], [-3.82, -3.92, 28.42], [-10.03, -2.34, 38.18], [-7.57, -2.02, 36.88], [-10.02, -2.34, 35.38], [-7.57, -2.02, 33.97], [-10.02, -2.34, 32.56], [-7.56, -2.01, 31.09], [-10.02, -2.33, 29.69], [-7.6, -2.05, 28.25], [-3.88, 0.91, 38.18], [-5.11, -6.57, 36.88], [-3.88, 0.91, 35.38], [-5.11, -6.57, 33.97], [-3.88, 0.9, 32.55], [-5.11, -6.56, 31.11], [-3.87, 0.93, 29.67], [-5.1, -6.5, 28.32], [-7.57, 2.86, 38.18], [-8.8, -4.62, 36.88], [-7.57, 2.86, 35.38], [-8.8, -4.62, 33.97], [-7.58, 2.86, 32.54], [-8.81, -4.61, 31.15], [-7.58, 2.85, 29.65], [-8.83, -4.67, 28.4], [-5.11, -1.69, 38.18], [-2.65, -1.37, 36.88], [-5.11, -1.69, 35.38], [-2.65, -1.37, 33.97], [-5.11, -1.68, 32.54], [-2.66, -1.37, 31.08], [-5.13, -1.68, 29.66], [-2.69, -1.29, 28.25], [-8.8, 0.26, 38.18], [-6.34, 0.58, 36.88], [-8.8, 0.26, 35.38], [-6.34, 0.58, 33.97], [-8.78, 0.26, 32.54], [-6.33, 0.6, 31.08], [-8.76, 0.28, 29.65], [-6.3, 0.55, 28.22]], "relaxed_positions_A": [[-6.45, -3.79, 6.62], [-6.45, -3.62, 8.28], [-6.46, -1.89, 8.5], [-4.61, -3.92, 8.82], [-6.46, 0.0, 10.66], [-4.61, -2.02, 10.96], [-4.61, -0.29, 11.19], [-4.61, -0.13, 12.85], [-6.45, -2.08, 13.45], [-6.45, -2.25, 15.11], [-6.45, -0.08, 15.33], [-4.61, -1.95, 15.64], [-6.45, -1.95, 17.46], [-4.61, -3.82, 17.77], [-4.61, -1.65, 17.99], [-4.61, -1.82, 19.66], [-6.45, -3.77, 20.25], [-6.45, -3.59, 21.92], [-6.45, -1.86, 22.13], [-4.6, -3.87, 22.47], [-6.44, -0.01, 24.25], [-4.62, -1.98, 24.63], [-4.61, -0.19, 24.81], [-4.65, -0.1, 26.54], [-6.45, 0.11, 6.62], [-6.45, 0.28, 8.28], [-6.46, 2.02, 8.5], [-4.61, -0.02, 8.82], [-10.14, -3.9, 10.66], [-4.61, 1.88, 10.96], [-8.3, -4.19, 11.19], [-8.3, -4.04, 12.85], [-6.45, 1.82, 13.45], [-6.45, 1.65, 15.11], [-10.14, -3.98, 15.33], [-4.61, 1.95, 15.64], [-6.45, 1.95, 17.46], [-4.61, 0.08, 17.77], [-4.61, 2.25, 17.99], [-4.61, 2.08, 19.66], [-6.45, 0.13, 20.25], [-6.45, 0.31, 21.92], [-6.45, 2.04, 22.13], [-4.61, 0.04, 22.47], [-10.14, -3.94, 24.27], [-4.61, 1.94, 24.72], [-8.29, -4.05, 24.75], [-8.19, -3.79, 26.46], [-2.77, -3.79, 6.62], [-2.77, -3.62, 8.28], [-2.77, -1.89, 8.5], [-8.3, -0.02, 8.82], [-2.77, 0.0, 10.66], [-8.3, 1.88, 10.96], [-0.92, -0.29, 11.19], [-0.92, -0.13, 12.85], [-2.77, -2.08, 13.45], [-2.77, -2.25, 15.11], [-2.77, -0.08, 15.33], [-8.3, 1.95, 15.64], [-2.77, -1.95, 17.46], [-8.3, 0.08, 17.77], [-0.92, -1.65, 17.99], [-0.92, -1.82, 19.66], [-2.77, -3.77, 20.25], [-2.75, -3.6, 21.91], [-2.77, -1.87, 22.13], [-8.29, 0.04, 22.47], [-2.78, -0.03, 24.26], [-8.3, 1.91, 24.69], [-0.93, -0.17, 24.79], [-1.02, -0.04, 26.52], [-2.77, 0.11, 6.62], [-2.77, 0.28, 8.28], [-6.46, -5.79, 8.5], [-0.93, -0.02, 8.82], [-6.46, -3.9, 10.66], [-4.61, -5.92, 10.96], [-4.61, -4.19, 11.19], [-4.61, -4.04, 12.85], [-6.45, -5.99, 13.45], [-6.45, -6.15, 15.11], [-6.45, -3.98, 15.33], [-4.61, -5.85, 15.64], [-6.45, -5.85, 17.46], [-0.92, 0.08, 17.77], [-4.61, -5.55, 17.99], [-4.61, -5.72, 19.66], [-2.77, 0.13, 20.25], [-2.77, 0.3, 21.92], [-6.45, -5.77, 22.12], [-0.93, 0.02, 22.48], [-6.46, -3.95, 24.18], [-4.61, -5.91, 24.63], [-4.62, -4.09, 24.74], [-4.73, -3.94, 26.44], [-10.14, -3.79, 6.62], [-10.14, -3.62, 8.28], [-2.77, -5.79, 8.5], [-8.3, -3.92, 8.82], [-2.77, -3.9, 10.66], [-8.3, -2.02, 10.96], [-8.3, -0.29, 11.19], [-8.3, -0.13, 12.85], [-10.14, -2.08, 13.45], [-10.14, -2.25, 15.11], [-2.77, -3.98, 15.33], [-8.3, -1.95, 15.64], [-2.77, -5.85, 17.46], [-8.3, -3.82, 17.77], [-8.3, -1.65, 17.99], [-8.3, -1.82, 19.66], [-10.14, -3.77, 20.25], [-10.15, -3.6, 21.91], [-2.77, -5.77, 22.13], [-8.31, -3.87, 22.47], [-2.76, -3.94, 24.29], [-8.29, -1.97, 24.58], [-8.28, -0.17, 24.8], [-8.16, -0.14, 26.53], [-6.34, -4.29, 38.13], [-3.88, -3.96, 36.83], [-6.34, -4.29, 35.33], [-3.88, -3.96, 33.92], [-6.34, -4.28, 32.51], [-3.86, -3.97, 31.11], [-6.34, -4.28, 29.66], [-3.81, -3.93, 28.41], [-10.03, -2.34, 38.13], [-7.57, -2.01, 36.83], [-10.02, -2.34, 35.33], [-7.57, -2.01, 33.92], [-10.02, -2.34, 32.51], [-7.56, -2.02, 31.03], [-10.02, -2.34, 29.66], [-7.6, -2.03, 28.21], [-3.88, 0.91, 38.13], [-5.11, -6.57, 36.83], [-3.88, 0.92, 35.33], [-5.11, -6.57, 33.92], [-3.88, 0.9, 32.51], [-5.11, -6.56, 31.07], [-3.87, 0.91, 29.65], [-5.11, -6.5, 28.31], [-7.57, 2.86, 38.13], [-8.8, -4.61, 36.83], [-7.57, 2.87, 35.33], [-8.79, -4.61, 33.92], [-7.59, 2.86, 32.5], [-8.81, -4.61, 31.11], [-7.58, 2.84, 29.64], [-8.83, -4.68, 28.39], [-5.11, -1.69, 38.13], [-2.65, -1.36, 36.83], [-5.11, -1.68, 35.33], [-2.65, -1.36, 33.92], [-5.11, -1.68, 32.5], [-2.66, -1.37, 31.04], [-5.13, -1.69, 29.63], [-2.67, -1.31, 28.24], [-8.8, 0.26, 38.13], [-6.34, 0.59, 36.83], [-8.8, 0.27, 35.33], [-6.34, 0.59, 33.92], [-8.78, 0.26, 32.5], [-6.33, 0.59, 31.04], [-8.76, 0.27, 29.63], [-6.32, 0.55, 28.21]], "largest_force_eV_per_A": 0.055}, "notes_on_the_results": {"warnings": ["The Fermi level has reached r²SCAN's own conduction band, whose carriers hold it back, so the barriers are less sure. The edges are read just behind the relaxed atoms."]}, "run_times": ["structure search with the learned potential PET-MAD and D3 (168 atoms): 419 s on 16 vCPUs (AMD EPYC).", "r²SCAN+rVV10 potentials and edges of a bulk crystal in our DFT code (16 atoms): 6 s on 16 vCPUs (AMD EPYC).", "HSE06 band edges of a bulk crystal in our DFT code (16 atoms): 13 s on 16 vCPUs (Intel Xeon).", "r²SCAN+rVV10 relaxation of a slab in our DFT code, 3 runs (48 to 168 atoms): 52 to 772 s each on 16 vCPUs (AMD EPYC, Intel Xeon).", "r²SCAN+rVV10 single point of a slab in our DFT code, 3 runs (48 to 168 atoms): 70 to 487 s each on 16 vCPUs (AMD EPYC, Intel Xeon)."]}